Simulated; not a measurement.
{"subject": "Diffusion of Mg along the Σ3 (112)[1-10] symmetric tilt boundary of Rh (fcc)", "series": ["Solutes and the host's own atoms diffusing along the Σ3 (112)[1-10] symmetric tilt boundary of Rh (fcc), in which the moving element changes", "Diffusion of Mg along grain boundaries of Rh (fcc), in which the boundary changes", "Diffusion of Mg along the Σ3 (112)[1-10] symmetric tilt boundary of metals, in which the host changes"], "method": "Plane-wave PAW r²SCAN, at a cutoff of 450 eV, with no spin–orbit coupling, zero-point energy, tunnelling or entropy. The periodic cell has 128 sites and one defect, 8.5 Å from its images. Its size is fixed, as are the atoms at its second boundary, 12.6 Å away. The perfect crystal's cell has 108 sites, and meshes that are about as dense. A learned potential proposed the defect's forms and the hops between them, some of several atoms at once, within about 4.5 Å of the boundary. An optimiser of ours then relaxed on r²SCAN's forces the forms that might be lowest, and the forms and saddles of the lowest routes, aiming at 0.03 eV/Å, on 5 k-points and with a Gaussian smearing of 0.25 eV. Those runs had no spin. It passed by those of the host's hops that the potential, corrected by the case's DFT results, put about 0.3 eV or more under their route's top. Hops in which atoms pass from site to site in a ring round the cell were left out. Each relaxed hop was traced from end to end, in steps that move no atom by more than about 1 Å, so a short one may have no points but its ends and its top. No frequencies were calculated. Each energy is a single point on 33 k-points, with a search for lower electronic states, extrapolated from a smearing of 0.15 eV. There the program solves a few k-points and interpolates to the rest, and the search's trials take a coarser mesh. The other methods are such single points on r²SCAN's deciding structures, on 33 k-points, scaled to their own volume of Rh: PBEsol (360 eV, lengths × 0.9943) and RPBE (360 eV, lengths × 1.0142). Lengths, charges and moments are r²SCAN's. A route is a chain of hops that carries Mg on without end, at least partly along the named direction, and its migration barrier is its highest point over that defect's lowest form. A guest and its vacancy or extra atom travel together, within about half the cell's width, so routes on which they part are left out. Each activation energy counts from the lowest state in its own cell, so where the boundary binds the mover it can have a higher one than the crystal and still carry more. An activation energy adds the cost of forming that defect from the lowest state of Mg in the same cell, with the host's atoms taken from or given to the perfect crystal.", "known_errors": "In random cases without a gap, a second search, twice as hard and on another potential, changed the easiest direction's value by 0.03 eV on average (2% of the mean value), and by over 0.1 eV in 4 of 32, and the other direction's by 0.02 eV on average (1% of the mean value), and by over 0.1 eV in 3 of 32. In tests, mostly of metals' grain boundaries, a new search in a cell of about twice the area changed the easiest direction's value by 0.15 eV on average (8% of the mean value), and by over 0.1 eV in 7 of 12, and the other direction's by 0.13 eV on average (6% of the mean value), and by over 0.1 eV in 3 of 11. One ordered boundary or interface at 0 K isn't a real one, which is more disordered and has many routes.", "lab_check": "This sort missed its lab check, of activation energies in metals. Differences between guests in one metal were off by 0.41 eV, or 148% of their measured size. Differences between metals' self-diffusion were off by 0.50 eV, or 54% of their measured size. Most guests' measurements are of the triple product, which includes segregation, and were compared with the route's top over the guest in the perfect crystal. The median of three of our higher-energy boundaries stood for a polycrystal. Each was taken in its easiest direction, though a real polycrystal needs the harder ones too.", "clean_boundary": {"method": "r²SCAN", "crystal": "fcc", "sigma": 3, "disorientation_deg": 60.0, "energy_J_m2": 0.969, "excess_volume_A": 0.21, "work_of_separation_J_m2": 4.25, "roomiest_hole_radius_A": 2.03, "roomiest_hole_radius_in_the_bulk_A": 1.9, "repeat_in_coincidence_cells": 1, "found_by": "A search of 2,551 trials on interatomic potentials, ranked by the learned PET-MAD, varied the grains' slide, the boundary's number of atoms and its repeat, at the crystal's composition. r²SCAN relaxed the lowest candidates, and this is the lowest of those that ended soundly, or the simplest that ties with it."}, "in_the_perfect_crystal": [{"defect": "Mg on a site", "searched": {"PET-MAD": {"starts": 5, "forms": 1}, "r²SCAN": {"forms": 1}}, "forms": [{"form": "A", "Mg": {"neighbours_A": {"Rh": [2.7, 2.7, 2.7, 2.7, 2.7, 2.7, 2.7, 2.7, 2.7, 2.7, 2.7, 2.7]}, "next_atom_beyond_those_A": 3.78, "Voronoi_volume_A3": 14.0, "from_the_nearest_Rh_site_A": 0.0, "Bader_charge_e": 1.62}, "over_the_lowest_form_eV": {"r²SCAN": 0.0}}], "lowest_form_over_the_lowest_state_of_Mg_here_eV": {"r²SCAN": 0.0, "PBEsol": 0.0, "RPBE": 0.0}}, {"defect": "Mg in place of Rh, with one Rh vacancy", "searched": {"PET-MAD": {"starts": 20, "forms": 7, "paths": 19}, "r²SCAN": {"forms": 6, "paths": 2, "further_tops_looked_at": 5}}, "forms": [{"form": "A", "Mg": {"neighbours_A": {"Rh": [2.69, 2.69, 2.69, 2.69, 2.71, 2.71, 2.72, 2.72, 2.72, 2.72, 2.73, 2.76]}, "next_atom_beyond_those_A": 3.75, "Voronoi_volume_A3": 14.1, "from_the_nearest_Rh_site_A": 0.04, "Bader_charge_e": 1.62}, "emptiest_Rh_site_before_it_was_emptied": {"neighbours_A": {"Rh": [2.69, 2.69, 2.69, 2.69, 2.69, 2.69, 2.69, 2.69, 2.69, 2.69, 2.69, 2.69]}, "next_atom_beyond_those_A": 3.8, "Voronoi_volume_A3": 13.7}, "nearest_atom_to_that_site_now_A": 2.61, "Mg_to_that_A": 5.33, "over_the_lowest_form_eV": {"r²SCAN": 0.0}}, {"form": "B", "Mg": {"neighbours_A": {"Rh": [2.66, 2.66, 2.66, 2.66, 2.69, 2.69, 2.76, 2.76, 2.76, 2.76, 2.82]}, "next_atom_beyond_those_A": 3.65, "Voronoi_volume_A3": 15.4, "from_the_nearest_Rh_site_A": 0.14, "Bader_charge_e": 1.61}, "emptiest_Rh_site_before_it_was_emptied": {"neighbours_A": {"Rh": [2.69, 2.69, 2.69, 2.69, 2.69, 2.69, 2.69, 2.69, 2.69, 2.69, 2.69, 2.69]}, "next_atom_beyond_those_A": 3.8, "Voronoi_volume_A3": 13.7}, "nearest_atom_to_that_site_now_A": 2.55, "Mg_to_that_A": 2.55, "over_the_lowest_form_eV": {"r²SCAN": 0.04}}, {"form": "C", "Mg": {"neighbours_A": {"Rh": [2.7, 2.7, 2.7, 2.7, 2.7, 2.7, 2.7, 2.7, 2.7, 2.7, 2.71, 2.71]}, "next_atom_beyond_those_A": 3.78, "Voronoi_volume_A3": 14.0, "from_the_nearest_Rh_site_A": 0.0, "Bader_charge_e": 1.62}, "emptiest_Rh_site_before_it_was_emptied": {"neighbours_A": {"Rh": [2.69, 2.69, 2.69, 2.69, 2.69, 2.69, 2.69, 2.69, 2.69, 2.69, 2.69, 2.69]}, "next_atom_beyond_those_A": 3.8, "Voronoi_volume_A3": 13.7}, "nearest_atom_to_that_site_now_A": 2.64, "Mg_to_that_A": 6.58, "over_the_lowest_form_eV": {"r²SCAN": 0.08}}, {"form": "D", "Mg": {"neighbours_A": {"Rh": [2.69, 2.69, 2.7, 2.7, 2.7, 2.71, 2.71, 2.71, 2.71, 2.71, 2.72, 2.72]}, "next_atom_beyond_those_A": 3.78, "Voronoi_volume_A3": 14.0, "from_the_nearest_Rh_site_A": 0.01, "Bader_charge_e": 1.61}, "emptiest_Rh_site_before_it_was_emptied": {"neighbours_A": {"Rh": [2.69, 2.69, 2.69, 2.69, 2.69, 2.69, 2.69, 2.69, 2.69, 2.69, 2.69, 2.69]}, "next_atom_beyond_those_A": 3.8, "Voronoi_volume_A3": 13.7}, "nearest_atom_to_that_site_now_A": 2.63, "Mg_to_that_A": 4.65, "over_the_lowest_form_eV": {"r²SCAN": 0.08}}], "lowest_form_over_the_lowest_state_of_Mg_here_eV": {"r²SCAN": 1.74, "PBEsol": 1.97, "RPBE": 1.64}, "main_hops": [{"hop": 1, "between_forms": ["B", "B"], "atoms_that_move_A": [["Mg", 2.4]], "Mg_at_the_top": {"neighbours_A": {"Rh": [2.46, 2.46, 2.46, 2.47]}, "next_atom_beyond_those_A": 2.95, "Voronoi_volume_A3": 17.4, "Bader_charge_e": 1.6}, "top_over_its_two_ends_eV": {"r²SCAN": [0.67, 0.67]}, "top_over_the_lowest_form_eV": {"r²SCAN": 0.71}}, {"hop": 2, "between_forms": ["B", "D"], "atoms_that_move_A": [["Rh", 2.59]], "Rh_at_the_top": {"neighbours_A": {"Rh": [2.46, 2.46, 2.47, 2.47, 2.87, 2.91, 2.93, 2.93]}, "next_atom_beyond_those_A": 3.41, "Voronoi_volume_A3": 17.2, "Bader_charge_e": 0.05}, "top_over_its_two_ends_eV": {"r²SCAN": [1.81, 1.77]}, "top_over_the_lowest_form_eV": {"r²SCAN": 1.85}}], "lowest_route_in_any_direction": {"hops_in_a_repeat": 7, "repeat_A": 2.69, "highest_hop": 2, "migration_barrier_eV": {"r²SCAN": 1.85, "PBEsol": 1.95, "RPBE": 1.68}}}, {"defect": "Mg as an interstitial, or on a site beside an interstitial Rh atom", "not_calculated": "The learned potential put this defect's forms, and any routes that it found, over 1 eV above another's."}], "at_the_boundary": [{"defect": "Mg on a site", "searched": {"PET-MAD": {"starts": 22, "forms": 6}, "r²SCAN": {"forms": 5}}, "forms": [{"form": "A", "Mg": {"height_A": 1.79, "neighbours_A": {"Rh": [2.64, 2.7, 2.71, 2.71, 2.72, 2.72, 2.73, 2.73, 2.88, 2.88, 2.94]}, "next_atom_beyond_those_A": 3.5, "Voronoi_volume_A3": 15.7, "from_the_nearest_Rh_site_A": 0.21, "Bader_charge_e": 1.61}, "over_the_lowest_form_eV": {"r²SCAN": 0.0}}, {"form": "B", "Mg": {"height_A": 4.29, "neighbours_A": {"Rh": [2.66, 2.66, 2.67, 2.7, 2.7, 2.72, 2.72, 2.73, 2.73, 2.74, 2.74, 2.77]}, "next_atom_beyond_those_A": 3.65, "Voronoi_volume_A3": 14.1, "from_the_nearest_Rh_site_A": 0.04, "Bader_charge_e": 1.62}, "over_the_lowest_form_eV": {"r²SCAN": 0.04}}, {"form": "C", "Mg": {"height_A": 3.63, "neighbours_A": {"Rh": [2.67, 2.67, 2.67, 2.68, 2.69, 2.7, 2.7, 2.72, 2.72, 2.73, 2.73, 2.79]}, "next_atom_beyond_those_A": 3.72, "Voronoi_volume_A3": 14.0, "from_the_nearest_Rh_site_A": 0.02, "Bader_charge_e": 1.61}, "over_the_lowest_form_eV": {"r²SCAN": 0.1}}], "lowest_form_over_the_lowest_state_of_Mg_here_eV": {"r²SCAN": 0.0, "PBEsol": 0.0, "RPBE": 0.0}}, {"defect": "Mg in place of Rh, with one Rh vacancy", "searched": {"PET-MAD": {"starts": 148, "forms": 122, "paths": 372}, "r²SCAN": {"forms": 15, "paths": 13, "further_tops_looked_at": 12}}, "forms": [{"form": "A", "Mg": {"height_A": 1.29, "neighbours_A": {"Rh": [2.58, 2.64, 2.64, 2.84, 2.84, 2.93, 2.93, 3.04, 3.04, 3.25, 3.25]}, "next_atom_beyond_those_A": 3.35, "Voronoi_volume_A3": 18.2, "from_the_nearest_Rh_site_A": 0.87, "Bader_charge_e": 1.61}, "emptiest_Rh_site_before_it_was_emptied": {"height_A": 0.53, "neighbours_A": {"Rh": [2.59, 2.59, 2.64, 2.64, 2.65, 2.65, 2.66, 2.69, 2.69, 2.72]}, "next_atom_beyond_those_A": 3.46, "Voronoi_volume_A3": 14.6}, "nearest_atom_to_that_site_now_A": 1.85, "Mg_to_that_A": 1.85, "over_the_lowest_form_eV": {"r²SCAN": 0.0}}, {"form": "B", "Mg": {"height_A": 1.3, "neighbours_A": {"Rh": [2.55, 2.66, 2.66, 2.77, 2.77, 2.9, 2.9, 3.09, 3.09, 3.2]}, "next_atom_beyond_those_A": 3.28, "Voronoi_volume_A3": 17.8, "from_the_nearest_Rh_site_A": 0.67, "Bader_charge_e": 1.61}, "emptiest_Rh_site_before_it_was_emptied": {"height_A": 0.53, "neighbours_A": {"Rh": [2.59, 2.59, 2.64, 2.64, 2.65, 2.65, 2.66, 2.69, 2.69, 2.72]}, "next_atom_beyond_those_A": 3.46, "Voronoi_volume_A3": 14.6}, "nearest_atom_to_that_site_now_A": 2.15, "Mg_to_that_A": 2.15, "over_the_lowest_form_eV": {"r²SCAN": 0.09}}, {"form": "C", "Mg": {"height_A": 1.68, "neighbours_A": {"Rh": [2.67, 2.67, 2.7, 2.72, 2.72, 2.75, 2.75, 2.76, 2.95, 2.95, 3.07, 3.29, 3.32]}, "next_atom_beyond_those_A": 3.57, "Voronoi_volume_A3": 15.9, "from_the_nearest_Rh_site_A": 0.35, "Bader_charge_e": 1.62}, "emptiest_Rh_site_before_it_was_emptied": {"height_A": 1.35, "neighbours_A": {"Rh": [2.59, 2.59, 2.64, 2.64, 2.64, 2.66, 2.66, 2.67, 2.67, 2.69, 2.69]}, "next_atom_beyond_those_A": 3.71, "Voronoi_volume_A3": 13.8}, "nearest_atom_to_that_site_now_A": 2.32, "Mg_to_that_A": 4.39, "over_the_lowest_form_eV": {"r²SCAN": 0.28}}, {"form": "D", "Mg": {"height_A": 1.77, "neighbours_A": {"Rh": [2.67, 2.68, 2.69, 2.7, 2.73, 2.81, 2.83, 2.83, 2.88, 2.92]}, "next_atom_beyond_those_A": 3.39, "Voronoi_volume_A3": 16.9, "from_the_nearest_Rh_site_A": 0.23, "Bader_charge_e": 1.6}, "emptiest_Rh_site_before_it_was_emptied": {"height_A": 1.35, "neighbours_A": {"Rh": [2.59, 2.59, 2.64, 2.64, 2.64, 2.66, 2.66, 2.67, 2.67, 2.69, 2.69]}, "next_atom_beyond_those_A": 3.71, "Voronoi_volume_A3": 13.8}, "nearest_atom_to_that_site_now_A": 2.44, "Mg_to_that_A": 2.6, "over_the_lowest_form_eV": {"r²SCAN": 0.39}}, {"form": "E", "Mg": {"height_A": 1.04, "neighbours_A": {"Rh": [2.54, 2.59, 2.63, 2.7, 2.7, 2.76, 2.83, 2.83, 2.86, 2.93]}, "next_atom_beyond_those_A": 3.42, "Voronoi_volume_A3": 16.8, "from_the_nearest_Rh_site_A": 0.33, "Bader_charge_e": 1.6}, "emptiest_Rh_site_before_it_was_emptied": {"height_A": 0.53, "neighbours_A": {"Rh": [2.59, 2.59, 2.64, 2.64, 2.65, 2.65, 2.66, 2.69, 2.69, 2.72]}, "next_atom_beyond_those_A": 3.46, "Voronoi_volume_A3": 14.6}, "nearest_atom_to_that_site_now_A": 2.28, "Mg_to_that_A": 2.28, "over_the_lowest_form_eV": {"r²SCAN": 0.53}}, {"form": "F", "Mg": {"height_A": 1.83, "neighbours_A": {"Rh": [2.66, 2.69, 2.7, 2.71, 2.71, 2.74, 2.74, 2.75, 2.83, 2.84, 2.87]}, "next_atom_beyond_those_A": 3.55, "Voronoi_volume_A3": 15.6, "from_the_nearest_Rh_site_A": 0.15, "Bader_charge_e": 1.61}, "emptiest_Rh_site_before_it_was_emptied": {"height_A": 0.53, "neighbours_A": {"Rh": [2.59, 2.59, 2.64, 2.64, 2.65, 2.65, 2.66, 2.69, 2.69, 2.72]}, "next_atom_beyond_those_A": 3.46, "Voronoi_volume_A3": 14.6}, "nearest_atom_to_that_site_now_A": 2.5, "Mg_to_that_A": 3.73, "over_the_lowest_form_eV": {"r²SCAN": 0.57}}, {"form": "G", "Mg": {"height_A": 1.17, "neighbours_A": {"Rh": [2.61, 2.61, 2.65, 2.65, 2.7, 2.7, 2.74, 2.75, 2.75, 2.76, 2.76]}, "next_atom_beyond_those_A": 3.43, "Voronoi_volume_A3": 14.6, "from_the_nearest_Rh_site_A": 0.2, "Bader_charge_e": 1.61}, "emptiest_Rh_site_before_it_was_emptied": {"height_A": 1.35, "neighbours_A": {"Rh": [2.59, 2.59, 2.64, 2.64, 2.64, 2.66, 2.66, 2.67, 2.67, 2.69, 2.69]}, "next_atom_beyond_those_A": 3.71, "Voronoi_volume_A3": 13.8}, "nearest_atom_to_that_site_now_A": 2.41, "Mg_to_that_A": 4.22, "over_the_lowest_form_eV": {"r²SCAN": 0.57}}, {"form": "H", "Mg": {"height_A": 0.49, "neighbours_A": {"Rh": [2.6, 2.62, 2.63, 2.67, 2.69, 2.71, 2.73, 2.74, 2.74, 2.8]}, "next_atom_beyond_those_A": 3.33, "Voronoi_volume_A3": 15.2, "from_the_nearest_Rh_site_A": 0.1, "Bader_charge_e": 1.6}, "emptiest_Rh_site_before_it_was_emptied": {"height_A": 1.97, "neighbours_A": {"Rh": [2.66, 2.67, 2.67, 2.69, 2.69, 2.69, 2.69, 2.72, 2.72, 2.72, 2.77]}, "next_atom_beyond_those_A": 3.74, "Voronoi_volume_A3": 14.8}, "nearest_atom_to_that_site_now_A": 2.59, "Mg_to_that_A": 3.86, "over_the_lowest_form_eV": {"r²SCAN": 0.75}}, {"form": "I", "Mg": {"height_A": 1.36, "neighbours_A": {"Rh": [2.6, 2.61, 2.65, 2.66, 2.67, 2.67, 2.7, 2.71, 2.73, 2.76]}, "next_atom_beyond_those_A": 3.6, "Voronoi_volume_A3": 15.6, "from_the_nearest_Rh_site_A": 0.07, "Bader_charge_e": 1.59}, "emptiest_Rh_site_before_it_was_emptied": {"height_A": 1.97, "neighbours_A": {"Rh": [2.66, 2.67, 2.67, 2.69, 2.69, 2.69, 2.69, 2.72, 2.72, 2.72, 2.77]}, "next_atom_beyond_those_A": 3.74, "Voronoi_volume_A3": 14.8}, "nearest_atom_to_that_site_now_A": 2.59, "Mg_to_that_A": 2.61, "over_the_lowest_form_eV": {"r²SCAN": 0.76}}], "lowest_form_over_the_lowest_state_of_Mg_here_eV": {"r²SCAN": 1.13, "PBEsol": 1.24, "RPBE": 1.02}, "main_hops": [{"hop": 1, "between_forms": ["I", "D"], "atoms_that_move_A": [["Mg", 2.53]], "Mg_at_the_top": {"height_A": 1.69, "neighbours_A": {"Rh": [2.41, 2.49, 2.5, 2.57, 2.76, 2.81, 2.88]}, "next_atom_beyond_those_A": 3.32, "Voronoi_volume_A3": 17.7, "Bader_charge_e": 1.59}, "top_over_its_two_ends_eV": {"r²SCAN": [0.49, 0.85]}, "top_over_the_lowest_form_eV": {"r²SCAN": 1.25}}, {"hop": 2, "between_forms": ["G", "E"], "atoms_that_move_A": [["Rh", 2.35]], "Rh_at_the_top": {"height_A": 0.45, "neighbours_A": {"Rh": [2.46, 2.51, 2.53, 2.58, 2.66, 2.98, 3.1], "Mg": [2.77]}, "next_atom_beyond_those_A": 3.23, "Voronoi_volume_A3": 17.1, "Bader_charge_e": -0.1}, "top_over_its_two_ends_eV": {"r²SCAN": [0.79, 0.83]}, "top_over_the_lowest_form_eV": {"r²SCAN": 1.36}}, {"hop": 3, "between_forms": ["one that isn't listed", "D"], "atoms_that_move_A": [["Rh", 2.33]], "Rh_at_the_top": {"height_A": 0.28, "neighbours_A": {"Rh": [2.39, 2.5, 2.56, 2.71, 2.72, 2.9], "Mg": [3.02]}, "next_atom_beyond_those_A": 3.2, "Voronoi_volume_A3": 17.6, "Bader_charge_e": -0.03}, "top_over_the_lowest_form_eV": {"r²SCAN": 1.4}}, {"hop": 4, "between_forms": ["A", "H"], "atoms_that_move_A": [["Rh", 2.68], ["Mg", 1.94]], "Mg_at_the_top": {"height_A": 0.43, "neighbours_A": {"Rh": [2.6, 2.6, 2.63, 2.63, 2.65, 2.68, 2.68, 2.69, 2.77, 2.87, 3.15]}, "next_atom_beyond_those_A": 3.64, "Voronoi_volume_A3": 14.9, "Bader_charge_e": 1.6}, "top_over_its_two_ends_eV": {"r²SCAN": [1.41, 0.66]}, "top_over_the_lowest_form_eV": {"r²SCAN": 1.41}}, {"hop": 5, "between_forms": ["C", "F"], "atoms_that_move_A": [["Rh", 2.47]], "Rh_at_the_top": {"height_A": 0.48, "neighbours_A": {"Rh": [2.42, 2.52, 2.55, 2.64, 2.65, 2.76, 2.93, 2.94]}, "next_atom_beyond_those_A": 3.31, "Voronoi_volume_A3": 17.0, "Bader_charge_e": 0.04}, "top_over_its_two_ends_eV": {"r²SCAN": [1.21, 0.93]}, "top_over_the_lowest_form_eV": {"r²SCAN": 1.49}}], "lowest_route_along_[1-10]": {"hops_in_a_repeat": 8, "repeat_A": {"[1-10]": 2.69, "[11-1]": 0.0}, "highest_hop": 2, "migration_barrier_eV": {"r²SCAN": 1.36, "PBEsol": 1.49, "RPBE": 1.3}}, "lowest_route_along_[11-1]": {"hops_in_a_repeat": 22, "repeat_A": {"[1-10]": 0.0, "[11-1]": 6.58}, "highest_hop": 5, "migration_barrier_eV": {"r²SCAN": 1.49, "PBEsol": 1.61, "RPBE": 1.4}}}, {"defect": "Mg as an interstitial, or on a site beside an interstitial Rh atom", "searched": {"PET-MAD": {"starts": 142, "forms": 27, "paths": 573}, "r²SCAN": {"forms": 7, "paths": 4, "further_tops_looked_at": 10}}, "forms": [{"form": "A", "Mg": {"height_A": 1.77, "neighbours_A": {"Rh": [2.51, 2.61, 2.65, 2.68, 2.68, 2.73, 2.79, 2.9, 2.93, 2.98, 3.0, 3.13]}, "next_atom_beyond_those_A": 3.55, "Voronoi_volume_A3": 15.5, "from_the_nearest_Rh_site_A": 0.31, "Bader_charge_e": 1.61}, "Rh_atom_farthest_off_a_site": {"height_A": 0.22, "neighbours_A": {"Rh": [2.33, 2.4, 2.4, 2.43, 2.47, 2.56, 2.57, 2.59]}, "next_atom_beyond_those_A": 3.18, "Voronoi_volume_A3": 12.7, "from_the_nearest_Rh_site_A": 1.85}, "Mg_to_that_A": 4.24, "host_atoms_well_off_their_sites": 1, "over_the_lowest_form_eV": {"r²SCAN": 0.0}}, {"form": "B", "Mg": {"height_A": 2.25, "neighbours_A": {"Rh": [2.35, 2.49, 2.53, 2.57, 2.59, 2.67, 2.73, 2.75, 2.84]}, "next_atom_beyond_those_A": 3.07, "Voronoi_volume_A3": 14.2, "from_the_nearest_Rh_site_A": 0.38, "Bader_charge_e": 1.6}, "Rh_atom_farthest_off_a_site": {"height_A": 0.62, "neighbours_A": {"Rh": [2.3, 2.37, 2.48, 2.5, 2.51, 2.54, 2.63, 2.83], "Mg": [2.35]}, "next_atom_beyond_those_A": 3.36, "Voronoi_volume_A3": 12.3, "from_the_nearest_Rh_site_A": 1.91}, "Mg_to_that_A": 2.35, "host_atoms_well_off_their_sites": 1, "over_the_lowest_form_eV": {"r²SCAN": 0.05}}, {"form": "C", "Mg": {"height_A": 0.51, "neighbours_A": {"Rh": [2.29, 2.32, 2.32, 2.46, 2.46, 2.47, 2.47, 2.71, 2.92]}, "next_atom_beyond_those_A": 3.31, "Voronoi_volume_A3": 11.9, "from_the_nearest_Rh_site_A": 1.98, "Bader_charge_e": 1.57}, "over_the_lowest_form_eV": {"r²SCAN": 0.08}}, {"form": "D", "Mg": {"height_A": 0.47, "neighbours_A": {"Rh": [2.62, 2.65, 2.7, 2.71, 2.74, 2.75, 2.75, 2.75, 2.79, 2.82, 3.0]}, "next_atom_beyond_those_A": 3.47, "Voronoi_volume_A3": 15.6, "from_the_nearest_Rh_site_A": 0.08, "Bader_charge_e": 1.61}, "Rh_atom_farthest_off_a_site": {"height_A": 0.29, "neighbours_A": {"Rh": [2.31, 2.41, 2.42, 2.42, 2.45, 2.56, 2.59, 2.61]}, "next_atom_beyond_those_A": 3.2, "Voronoi_volume_A3": 12.7, "from_the_nearest_Rh_site_A": 1.89}, "Mg_to_that_A": 4.61, "host_atoms_well_off_their_sites": 1, "over_the_lowest_form_eV": {"r²SCAN": 0.16}}, {"form": "E", "Mg": {"height_A": 0.36, "neighbours_A": {"Rh": [2.54, 2.58, 2.61, 2.63, 2.65, 2.67, 2.79, 2.84, 2.85, 2.85, 3.04, 3.23]}, "next_atom_beyond_those_A": 3.61, "Voronoi_volume_A3": 15.1, "from_the_nearest_Rh_site_A": 0.38, "Bader_charge_e": 1.6}, "Rh_atom_farthest_off_a_site": {"height_A": 0.54, "neighbours_A": {"Rh": [2.32, 2.34, 2.38, 2.48, 2.52, 2.55, 2.63, 2.92], "Mg": [2.58]}, "next_atom_beyond_those_A": 3.26, "Voronoi_volume_A3": 12.5, "from_the_nearest_Rh_site_A": 1.93}, "Mg_to_that_A": 2.58, "host_atoms_well_off_their_sites": 1, "over_the_lowest_form_eV": {"r²SCAN": 0.22}}, {"form": "F", "Mg": {"height_A": 0.66, "neighbours_A": {"Rh": [2.45, 2.45, 2.55, 2.58, 2.62, 2.64, 2.72, 2.9, 2.98, 3.0]}, "next_atom_beyond_those_A": 3.27, "Voronoi_volume_A3": 14.7, "from_the_nearest_Rh_site_A": 0.52, "Bader_charge_e": 1.59}, "Rh_atom_farthest_off_a_site": {"height_A": 0.41, "neighbours_A": {"Rh": [2.32, 2.33, 2.44, 2.46, 2.52, 2.61, 2.62], "Mg": [2.45]}, "next_atom_beyond_those_A": 3.12, "Voronoi_volume_A3": 12.6, "from_the_nearest_Rh_site_A": 1.95}, "Mg_to_that_A": 2.45, "host_atoms_well_off_their_sites": 1, "over_the_lowest_form_eV": {"r²SCAN": 0.25}}], "lowest_form_over_the_lowest_state_of_Mg_here_eV": {"r²SCAN": 2.55, "PBEsol": 2.81, "RPBE": 2.36}, "main_hops": [{"hop": 1, "between_forms": ["E", "C"], "atoms_that_move_A": [["Rh", 2.03], ["Mg", 1.9]], "Mg_at_the_top": {"height_A": 0.01, "neighbours_A": {"Rh": [2.35, 2.37, 2.38, 2.57, 2.59, 2.62, 2.63]}, "next_atom_beyond_those_A": 3.05, "Voronoi_volume_A3": 14.0, "Bader_charge_e": 1.58}, "top_over_its_two_ends_eV": {"r²SCAN": [0.38, 0.52]}, "top_over_the_lowest_form_eV": {"r²SCAN": 0.6}}, {"hop": 2, "between_forms": ["D", "E"], "atoms_that_move_A": [["Rh", 2.39], ["Rh", 2.19], ["Rh", 2.03]], "Rh_at_the_top": {"height_A": 2.22, "neighbours_A": {"Rh": [2.35, 2.39, 2.42, 2.44, 2.55, 2.71]}, "next_atom_beyond_those_A": 3.05, "Voronoi_volume_A3": 14.7, "Bader_charge_e": 0.03}, "top_over_its_two_ends_eV": {"r²SCAN": [0.5, 0.44]}, "top_over_the_lowest_form_eV": {"r²SCAN": 0.66}}, {"hop": 3, "between_forms": ["D", "F"], "atoms_that_move_A": [["Rh", 2.33], ["Rh", 2.18]], "Rh_at_the_top": {"height_A": 0.61, "neighbours_A": {"Rh": [2.26, 2.38, 2.38, 2.53, 2.55, 2.58, 2.69, 2.78]}, "next_atom_beyond_those_A": 2.97, "Voronoi_volume_A3": 13.3, "Bader_charge_e": -0.0}, "top_over_its_two_ends_eV": {"r²SCAN": [0.52, 0.43]}, "top_over_the_lowest_form_eV": {"r²SCAN": 0.68}}], "lowest_route_along_[1-10]": {"hops_in_a_repeat": 8, "repeat_A": {"[1-10]": 5.37, "[11-1]": 6.58}, "highest_hop": 3, "migration_barrier_eV": {"r²SCAN": 0.68, "PBEsol": 0.68, "RPBE": 0.62}}, "lowest_route_along_[11-1]": {"hops_in_a_repeat": 8, "repeat_A": {"[1-10]": 5.37, "[11-1]": 6.58}, "highest_hop": 3, "migration_barrier_eV": {"r²SCAN": 0.68, "PBEsol": 0.68, "RPBE": 0.62}}}], "result": {"in the perfect crystal": {"carried_in_r²SCAN_by": "Mg in place of Rh, with one Rh vacancy", "activation_energy_eV": {"r²SCAN": 3.59, "PBEsol": 3.92, "RPBE": 3.31}}, "along [1-10]": {"carried_in_r²SCAN_by": "Mg in place of Rh, with one Rh vacancy", "activation_energy_eV": {"r²SCAN": 2.49, "PBEsol": 2.74, "RPBE": 2.32}}, "along [11-1]": {"carried_in_r²SCAN_by": "Mg in place of Rh, with one Rh vacancy", "activation_energy_eV": {"r²SCAN": 2.62, "PBEsol": 2.85, "RPBE": 2.42}}, "segregation_energy_eV_negative_if_bound": {"r²SCAN": -0.16, "PBEsol": -0.23, "RPBE": -0.2}, "easiest_top_over_the_lowest_state_in_the_perfect_crystal_eV": {"r²SCAN": 2.33, "PBEsol": 2.51, "RPBE": 2.12}, "easiest_direction_less_the_perfect_crystal_eV": {"r²SCAN": -1.1, "PBEsol": -1.19, "RPBE": -0.99}, "agreement": "The methods agree on the sign. In r²SCAN, PBEsol and RPBE the activation energy is lower along the boundary. They span 0.20 eV, or 17% of the largest.", "with_the_segregation_energy_counted": {"about": "That difference plus the segregation energy is the change in the activation energy of the flux of Mg, while it's dilute and in equilibrium with the perfect crystal. A strongly bound one soon fills its sites, and then gains less.", "easiest_direction_less_the_perfect_crystal_eV": {"r²SCAN": -1.27, "PBEsol": -1.42, "RPBE": -1.19}, "agreement": "The methods agree on the sign. In r²SCAN, PBEsol and RPBE that flux has a lower activation energy along the boundary. They span 0.23 eV, or 16% of the largest."}, "log10_rates": {"about": "The common logarithm of (kT/h) exp(−E/kT), per second, with that activation energy as E. The prefactor is assumed, and entropies and correlation are left out, so it may be off by a few powers of ten.", "at_100_C": {"easiest direction": {"r²SCAN": -20.7, "PBEsol": -24.1, "RPBE": -18.4, "spread": 5.7}, "perfect crystal": {"r²SCAN": -35.6, "PBEsol": -40.1, "RPBE": -31.8, "spread": 8.3}}, "at_400_C": {"easiest direction": {"r²SCAN": -5.5, "PBEsol": -7.4, "RPBE": -4.2, "spread": 3.2}, "perfect crystal": {"r²SCAN": -13.7, "PBEsol": -16.2, "RPBE": -11.6, "spread": 4.6}}}}, "structures": {"of": "Mg in place of Rh, with one Rh vacancy, at the boundary, relaxed in r²SCAN", "cell_A": [[5.3749, 6.5829, 0.0], [-5.3749, 6.5829, 0.0], [0.0, 0.0, 25.2378]], "boundary_at_z_A": 12.62, "symbols": "Rh Rh Rh Rh Rh Rh Rh Rh Rh Rh Rh Rh Rh Rh Rh Rh Rh Rh Rh Rh Rh Rh Rh Rh Rh Rh Rh Rh Rh Rh Rh Rh Rh Rh Rh Rh Rh Rh Rh Rh Rh Rh Rh Rh Rh Rh Rh Rh Rh Rh Rh Rh Rh Rh Rh Rh Rh Rh Rh Rh Rh Rh Rh Rh Rh Rh Rh Rh Rh Rh Rh Rh Rh Rh Rh Rh Rh Rh Rh Rh Rh Rh Rh Rh Rh Rh Rh Rh Rh Rh Rh Rh Rh Rh Rh Rh Rh Rh Rh Rh Rh Rh Rh Rh Rh Rh Rh Rh Rh Rh Rh Rh Rh Rh Rh Rh Rh Rh Rh Rh Rh Rh Rh Rh Rh Rh Mg", "lowest_form_A": [[-2.02, 8.16, 0.53], [-0.67, 12.62, 1.35], [-2.02, 10.4, 1.97], [-2.02, 7.1, 23.27], [-0.67, 9.33, 23.89], [-2.02, 11.45, 24.7], [0.67, 1.58, 0.53], [2.02, 6.04, 1.35], [0.67, 3.81, 1.97], [0.67, 0.52, 23.27], [2.02, 2.74, 23.89], [0.67, 4.87, 24.7], [0.67, 8.16, 0.53], [2.02, 12.62, 1.35], [0.67, 10.4, 1.97], [0.67, 7.1, 23.27], [2.02, 9.33, 23.89], [0.67, 11.45, 24.7], [3.36, 8.16, 0.53], [4.7, 12.62, 1.35], [3.36, 10.4, 1.97], [3.36, 7.1, 23.27], [4.7, 9.33, 23.89], [3.36, 11.45, 24.7], [-0.67, 8.23, 2.82], [-2.02, 12.61, 3.65], [-0.67, 10.42, 4.34], [-2.01, 8.24, 5.15], [-0.67, 12.64, 5.96], [-2.01, 10.43, 6.67], [-0.67, 8.23, 7.48], [-2.02, 12.64, 8.29], [-0.67, 10.44, 9.0], [-2.02, 8.26, 9.78], [-0.67, 12.66, 10.67], [-2.0, 10.39, 11.28], [-0.68, 11.55, 13.15], [-1.99, 7.12, 13.9], [-0.67, 9.32, 14.61], [-2.02, 11.49, 15.43], [-0.67, 7.13, 16.21], [-2.02, 9.31, 16.95], [-0.67, 11.5, 17.77], [-2.01, 7.11, 18.56], [-0.67, 9.31, 19.29], [-2.01, 11.51, 20.09], [-0.67, 7.12, 20.9], [-2.02, 9.3, 21.6], [-0.67, 11.52, 22.42], [2.02, 1.65, 2.82], [0.67, 6.03, 3.64], [2.02, 3.84, 4.33], [0.68, 1.66, 5.16], [2.02, 6.05, 5.95], [0.67, 3.85, 6.66], [2.01, 1.65, 7.47], [0.66, 6.05, 8.3], [2.0, 3.88, 8.97], [0.67, 1.67, 9.8], [2.03, 6.06, 10.64], [0.66, 3.88, 11.25], [2.03, 1.73, 12.07], [2.01, 4.97, 13.15], [0.68, 0.51, 13.94], [2.02, 2.73, 14.58], [0.68, 4.91, 15.45], [2.02, 0.53, 16.24], [0.68, 2.72, 16.96], [2.02, 4.92, 17.77], [0.67, 0.53, 18.56], [2.02, 2.73, 19.28], [0.67, 4.92, 20.09], [2.02, 0.53, 20.89], [0.67, 2.72, 21.59], [2.02, 4.93, 22.42], [2.02, 8.23, 2.82], [0.67, 12.61, 3.65], [2.01, 10.42, 4.33], [0.67, 8.24, 5.15], [2.01, 12.63, 5.95], [0.67, 10.43, 6.67], [2.02, 8.24, 7.47], [0.67, 12.64, 8.29], [2.03, 10.46, 8.97], [0.68, 8.26, 9.78], [2.0, 12.65, 10.64], [0.66, 10.39, 11.28], [2.0, 8.31, 12.07], [2.02, 11.55, 13.15], [0.64, 7.12, 13.9], [2.0, 9.32, 14.57], [0.67, 11.49, 15.43], [2.01, 7.12, 16.24], [0.67, 9.31, 16.95], [2.01, 11.5, 17.77], [0.67, 7.11, 18.56], [2.01, 9.31, 19.28], [0.67, 11.51, 20.09], [2.02, 7.12, 20.89], [0.67, 9.3, 21.6], [2.02, 11.51, 22.42], [4.7, 8.23, 2.82], [3.36, 12.61, 3.64], [4.7, 10.42, 4.34], [3.36, 8.24, 5.16], [4.7, 12.63, 5.96], [3.36, 10.43, 6.66], [4.7, 8.25, 7.48], [3.37, 12.63, 8.3], [4.7, 10.47, 8.97], [3.36, 8.25, 9.81], [3.37, 10.46, 11.25], [4.7, 8.32, 12.09], [4.7, 11.44, 13.22], [3.35, 7.1, 13.94], [4.7, 9.27, 14.65], [3.35, 11.49, 15.45], [4.7, 7.11, 16.25], [3.35, 9.31, 16.96], [4.7, 11.5, 17.77], [3.36, 7.11, 18.56], [4.7, 9.31, 19.29], [3.36, 11.51, 20.09], [4.7, 7.12, 20.89], [3.36, 9.3, 21.59], [4.7, 11.52, 22.42], [-0.67, 6.61, 11.33]], "top_of_the_easiest_route_A": [[-2.02, 8.16, 0.53], [-0.67, 12.62, 1.35], [-2.02, 10.4, 1.97], [-2.02, 7.1, 23.27], [-0.67, 9.33, 23.89], [-2.02, 11.45, 24.7], [0.67, 1.58, 0.53], [2.02, 6.04, 1.35], [0.67, 3.81, 1.97], [0.67, 0.52, 23.27], [2.02, 2.74, 23.89], [0.67, 4.87, 24.7], [0.67, 8.16, 0.53], [2.02, 12.62, 1.35], [0.67, 10.4, 1.97], [0.67, 7.1, 23.27], [2.02, 9.33, 23.89], [0.67, 11.45, 24.7], [3.36, 8.16, 0.53], [4.7, 12.62, 1.35], [3.36, 10.4, 1.97], [3.36, 7.1, 23.27], [4.7, 9.33, 23.89], [3.36, 11.45, 24.7], [-0.66, 8.22, 2.82], [-2.01, 12.59, 3.65], [-0.66, 10.4, 4.34], [-1.99, 8.22, 5.17], [-0.65, 12.6, 5.96], [-1.99, 10.4, 6.7], [-0.64, 8.21, 7.5], [-1.98, 12.58, 8.31], [-0.64, 10.4, 9.05], [-1.98, 8.2, 9.81], [-0.6, 12.61, 10.6], [-0.61, 8.22, 12.09], [-1.35, 12.66, 13.07], [-2.03, 7.15, 13.97], [-0.69, 9.38, 14.56], [-2.06, 11.56, 15.38], [-0.7, 7.16, 16.28], [-2.04, 9.35, 16.93], [-0.71, 11.53, 17.74], [-2.04, 7.14, 18.57], [-0.69, 9.34, 19.27], [-2.03, 11.53, 20.08], [-0.68, 7.13, 20.89], [-2.03, 9.31, 21.59], [-0.68, 11.52, 22.42], [2.02, 1.64, 2.82], [0.68, 6.01, 3.65], [2.03, 3.82, 4.35], [0.69, 1.63, 5.16], [2.04, 6.02, 5.97], [0.69, 3.82, 6.68], [2.04, 1.62, 7.49], [0.72, 6.01, 8.31], [2.05, 3.82, 9.04], [0.72, 1.64, 9.81], [2.06, 6.03, 10.68], [0.67, 3.8, 11.29], [2.02, 1.68, 12.07], [1.81, 5.01, 13.21], [0.72, 0.57, 14.01], [1.99, 2.79, 14.57], [0.61, 4.94, 15.46], [2.0, 0.57, 16.28], [0.64, 2.75, 16.94], [1.99, 4.94, 17.76], [0.64, 0.55, 18.56], [1.99, 2.75, 19.27], [0.66, 4.94, 20.08], [1.99, 0.55, 20.89], [0.66, 2.74, 21.59], [2.01, 4.94, 22.42], [2.02, 8.22, 2.82], [0.68, 12.6, 3.65], [2.02, 10.4, 4.35], [0.69, 8.21, 5.16], [2.04, 12.61, 5.95], [0.7, 10.4, 6.68], [2.04, 8.2, 7.49], [0.71, 12.59, 8.28], [2.04, 10.4, 9.01], [0.71, 8.2, 9.84], [2.04, 12.6, 10.65], [0.73, 10.35, 11.34], [2.12, 8.19, 12.21], [1.96, 11.61, 13.15], [0.64, 7.13, 14.01], [2.0, 9.36, 14.58], [0.6, 11.53, 15.39], [2.0, 7.14, 16.21], [0.65, 9.34, 16.93], [1.98, 11.52, 17.75], [0.66, 7.14, 18.57], [2.0, 9.33, 19.27], [0.65, 11.52, 20.08], [2.0, 7.13, 20.9], [0.66, 9.32, 21.59], [2.01, 11.52, 22.42], [4.71, 8.23, 2.82], [3.37, 12.6, 3.65], [4.72, 10.41, 4.36], [3.38, 8.21, 5.16], [4.73, 12.6, 5.96], [3.38, 10.41, 6.69], [4.73, 8.2, 7.48], [3.39, 12.58, 8.29], [4.73, 10.4, 8.99], [3.39, 8.2, 9.84], [4.73, 12.6, 10.63], [3.37, 10.37, 11.3], [4.74, 8.32, 12.14], [4.62, 11.61, 13.15], [4.65, 9.35, 14.59], [3.31, 11.53, 15.43], [4.66, 7.14, 16.19], [3.33, 9.32, 16.93], [4.67, 11.54, 17.77], [3.34, 7.13, 18.55], [4.68, 9.33, 19.27], [3.33, 11.52, 20.07], [4.69, 7.12, 20.9], [3.35, 9.32, 21.59], [4.7, 11.52, 22.42], [-1.91, 10.42, 11.55]]}, "run_times": ["search for forms and paths on the learned potential PET-MAD, 22 runs (107 to 129 atoms): 2 to 2,742 s each on 8 vCPUs (AMD EPYC, Intel Xeon).", "search for forms and paths on the learned potential PET-MAD, 2 runs (127 to 129 atoms): 1,530 to 1,839 s each on 16 vCPUs (AMD EPYC, Intel Xeon).", "force constants on the learned potential PET-MAD, from which DFT's optimiser starts, 20 runs (127 to 129 atoms): 39 to 118 s each on 8 vCPUs (AMD EPYC, Intel Xeon).", "r²SCAN relaxations of forms, paths and saddles in the DFT code, 25 runs (127 to 129 atoms): 9 to 86 s each on one H100.", "r²SCAN single point, with a search for lower electronic states, in the DFT code, 33 runs (107 to 129 atoms): 33 to 58 s each on one H100.", "PBEsol stresses of the perfect crystal, for its lattice, in the DFT code (1 atoms): 6 s on 16 vCPUs (AMD EPYC).", "PBEsol single point, with a search for lower electronic states, in the DFT code, 9 runs (127 to 129 atoms): 21 to 25 s each on one H100.", "RPBE stresses of the perfect crystal, for its lattice, in the DFT code (1 atoms): 5 s on 16 vCPUs (AMD EPYC).", "RPBE single point, with a search for lower electronic states, in the DFT code, 9 runs (127 to 129 atoms): 22 to 27 s each on one H100.", "r²SCAN single point, with a search for lower electronic states, in the DFT code, 2 runs (108 to 128 atoms): 39 to 41 s each on one H200.", "PBEsol single point, with a search for lower electronic states, in the DFT code (128 atoms): 24 s on one H200.", "RPBE single point, with a search for lower electronic states, in the DFT code (128 atoms): 21 s on one H200.", "r²SCAN relaxations of forms, paths and saddles in the DFT code, 8 runs (107 to 108 atoms): 243 to 603 s each on 8 vCPUs (AMD EPYC, AMD EPYC 9755, Intel Xeon, Intel Xeon 6975P-C).", "PBEsol single point, with a search for lower electronic states, in the DFT code, 5 runs (107 to 108 atoms): 139 to 614 s each on 8 vCPUs (AMD EPYC, AMD EPYC 9755, Intel Xeon Platinum 8488C).", "RPBE single point, with a search for lower electronic states, in the DFT code, 5 runs (107 to 108 atoms): 259 to 906 s each on 8 vCPUs (AMD EPYC, AMD EPYC 9755, Intel Xeon, Intel Xeon 6975P-C)."]}